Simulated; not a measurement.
{"material": "Fm-3m CdO(100) on Pnnm RuSb₂(101)", "family": "junctions of semiconductors and insulators", "design": {"substrate": "RuSb2", "film": "CdO", "fit": 1}, "method": "One abrupt interface between two stoichiometric slabs in vacuum, at 0 K, with the film strained to the substrate. Indices are on the axes of each space group's standard setting. Each crystal was relaxed beforehand in r²SCAN+rVV10 in VASP. The learned potential PET-MAD ranked its faces and endings, and with D3 chose the arrangement, and but for magnetic metals and some other magnets set the film's thinning and inner displacements and each slab's far face, which DFT holds as they are. r²SCAN+rVV10 in our DFT code (PAW, 480 eV, dipole correction) relaxed up to 6 Å on each side of the interface, and the same atoms of each slab alone, for up to three pairs of endings. The values are those of the pair with the highest work of separation less the cost of its two cuts, which is the potential's less what the bare slabs gain in DFT. Band edges are those of the unstrained bulk crystals in HSE06, plus any spin–orbit shift from r²SCAN in VASP, lined up by the atoms' potentials in each slab's middle, and followed to the interface along any field there.", "check_against_measurements": {"summary": "The valence offsets were compared with published measurements on 103 pairs, whatever face was measured, and the conduction offsets on 40, many of them derived from measured gaps. They were 0.91 and 0.93 eV off (root mean square). Half of the valence offsets were within 0.38 eV, but 19 missed by over 1 eV, and the worst by 3.9 eV. Sorted afterwards, those with a face that is said to be made neutral by a partly filled plane, or with a warning of a field, did no better than predicting no change, and those with a gap of over 6 eV were about 1.2 eV off. The work and the dipole are unchecked. About a fifth of the library was added after this comparison: most of its magnets, ordered alloys and semimetals, every crystal of over 24 atoms, and those with Pr, Nd or a noble gas.", "properties": {"valence offset": {"bar": "missed, with a mean error in a change of 0.92 eV, against a bar of 0.35 and 1.76 for predicting no change", "least_change_taken_as_resolved": "0.95 eV"}, "conduction offset": {"bar": "missed, with a mean error in a change of 0.70 eV, against a bar of 0.35 and 1.42 for predicting no change", "least_change_taken_as_resolved": "0.95 eV"}}}, "known_limit": "Our DFT code often warns that a k-mesh, which is shifted off Γ, lacks the crystal's symmetry. For 107 bulk crystals with that warning, the HSE06 gaps were within 0.1 eV of VASP's. Its effect on the slabs is untested.", "warnings": ["Nothing tests how far the two crystals would react in time, or whether this interface could be grown. Other faces, endings or oxygen contents can give very different values."], "caution": "Some of these results are doubtful; see the notes after them.", "substrate": {"formula": "RuSb2", "space_group": "Pnnm", "lattice_lengths_A": [5.96, 6.696, 3.201], "face": "(101)", "cells_in_the_ending": 1, "outer_planes_before_relaxing": "Sb₂, Ru₂ at 0.5 Å, Sb₂ at 1.0 Å, Sb₂ at 2.8 Å", "on_the_relaxed_bare_face": "each element's outermost atom lies at a depth of 0.0 Å for Sb and 0.6 Å for Ru", "hse06_gap_eV": 0.52, "r2scan_rvv10_gap_without_spin_orbit_coupling_eV": 0.17, "spin_orbit_coupling_included": true, "bare_ionisation_energy_eV": 4.84, "bare_electron_affinity_eV": 4.32}, "film": {"formula": "CdO", "space_group": "Fm-3m", "lattice_lengths_A": [4.706, 4.706, 4.706], "face": "(100)", "cells_in_the_ending": 1, "outer_planes_before_relaxing": "CdO, CdO at 2.4 Å", "on_the_relaxed_bare_face": "each element's outermost atom lies at a depth of 0.0 Å for O and 0.0 Å for Cd", "note": "The lattice lengths are the unstrained crystal's, and the bare levels the strained film's.", "hse06_gap_eV": 0.88, "r2scan_rvv10_gap_without_spin_orbit_coupling_eV": 0.06, "spin_orbit_coupling_included": true, "bare_ionisation_energy_eV": 5.72, "bare_electron_affinity_eV": 4.84}, "fit": "4 cells of CdO(100) on 1 of RuSb₂(101), with [01-1] along [010], in 45.3 Å² and 128 atoms; the film is strained by +1.7% and +0.6% in the plane and −0.9% along its normal", "values": {"valence_offset_eV": -1.42, "conduction_offset_eV": -1.06, "work_of_separation_J_per_m2": 1.28, "shortest_distance_across_A": 2.15, "interface_dipole_eV": -0.53, "alignment": "a broken gap (type III), with the lower conduction edge in CdO and the higher valence edge in RuSb₂"}, "standard_errors": {"valence_offset_eV": 0.2, "conduction_offset_eV": 0.2, "interface_dipole_eV": 0.2}, "definitions": {"valence_offset_eV": "The film's valence edge less the substrate's.", "conduction_offset_eV": "The film's conduction edge less the substrate's.", "work_of_separation_J_per_m2": "The energy to part the interface into two relaxed slabs, with the film still strained.", "shortest_distance_across_A": "The shortest distance between an atom of the substrate and one of the film.", "interface_dipole_eV": "How far joining raises the film's levels against the substrate's, from where a common vacuum level puts them.", "standard_errors": "Rough allowances for tied endings, a field in a slab, charge in r²SCAN's bands or a semimetal's gap on the k-mesh. They aren't statistical, and leave out the method's own error."}, "search": ["the learned potential PET-MAD, with D3's dispersion, relaxed 32 placings, and has a work of separation of 1.35 J/m² for this one", "RuSb₂ ends, before relaxing and in one cell of its face, in Sb₂, Ru₂ at 0.5 Å, Sb₂ at 1.0 Å, Sb₂ at 2.8 Å", "CdO ends, before relaxing and in one cell of its face, in CdO, CdO at 2.4 Å"], "other_endings": [], "bonding": "shortest distance across 2.15 Å (O–Sb, the film's atom first); contacts within 1.17 times their covalent radii and 0.7 Å of both atoms' shortest: O–Sb 4.4 per nm² at 2.15 Å, Cd–Ru 4.4 per nm² at 2.92 Å", "structure": {"cell_A": [[6.696, 0.0, 0.0], [0.0, 6.765, 0.0], [0.0, 0.0, 57.6]], "symbols": "Sb Sb Ru Ru Sb Sb Sb Sb Ru Ru Sb Sb Sb Sb Ru Ru Sb Sb Sb Sb Ru Ru Sb Sb Sb Sb Ru Ru Sb Sb Sb Sb Ru Ru Sb Sb Sb Sb Ru Ru Sb Sb Sb Sb Ru Ru Sb Sb Cd O Cd O Cd O Cd O Cd O Cd O Cd O Cd O Cd O Cd O Cd O Cd O Cd O Cd O Cd O Cd O Cd O Cd O Cd O Cd O Cd O Cd O Cd O Cd O Cd O Cd O Cd O Cd O Cd O Cd O Cd O Cd O Cd O Cd O Cd O Cd O Cd O Cd O Cd O Cd O", "substrate_atoms": 48, "positions_from_the_learned_potential_A": [[2.38, 2.92, 6.84], [0.98, 6.3, 6.84], [0.08, 3.94, 7.4], [3.27, 0.56, 7.4], [4.32, 4.94, 7.61], [5.73, 1.55, 7.61], [2.39, 1.38, 9.64], [0.96, 4.75, 9.63], [6.68, 2.31, 10.13], [3.36, 5.7, 10.13], [4.3, 3.31, 10.59], [5.75, 6.68, 10.59], [2.4, 6.62, 12.4], [0.95, 3.24, 12.4], [0.0, 0.81, 12.92], [3.35, 4.19, 12.92], [4.3, 1.76, 13.43], [5.75, 5.15, 13.43], [2.4, 5.1, 15.23], [0.95, 1.72, 15.23], [0.0, 6.06, 15.74], [3.35, 2.68, 15.74], [4.3, 0.25, 16.25], [5.75, 3.63, 16.25], [2.4, 3.59, 18.05], [0.95, 0.21, 18.05], [0.0, 4.54, 18.56], [3.35, 1.16, 18.56], [4.3, 5.5, 19.07], [5.75, 2.12, 19.07], [2.4, 2.07, 20.87], [0.95, 5.46, 20.87], [0.0, 3.03, 21.38], [3.35, 6.41, 21.38], [4.3, 3.99, 21.89], [5.75, 0.6, 21.89], [2.4, 0.54, 23.71], [0.95, 3.92, 23.71], [0.01, 1.53, 24.19], [3.34, 4.91, 24.19], [4.3, 2.47, 24.65], [5.75, 5.85, 24.64], [2.39, 5.67, 26.65], [0.96, 2.28, 26.65], [6.66, 6.65, 26.87], [3.38, 3.27, 26.87], [4.41, 0.95, 27.51], [5.63, 4.33, 27.51], [5.02, 1.06, 50.75], [3.34, 2.75, 50.76], [3.34, 2.75, 48.45], [5.02, 1.06, 48.44], [5.02, 1.06, 46.14], [3.34, 2.75, 46.14], [3.34, 2.75, 43.81], [5.02, 1.06, 43.81], [5.02, 1.06, 41.48], [3.34, 2.75, 41.48], [3.34, 2.75, 39.14], [5.02, 1.06, 39.14], [5.02, 1.06, 36.81], [3.34, 2.75, 36.81], [3.34, 2.75, 34.48], [5.02, 1.06, 34.48], [5.0, 1.06, 32.18], [3.42, 2.76, 32.06], [3.26, 2.81, 29.75], [4.75, 0.92, 29.6], [1.67, 1.06, 50.75], [6.69, 2.75, 50.76], [6.69, 2.75, 48.45], [1.67, 1.06, 48.44], [1.67, 1.06, 46.14], [6.69, 2.75, 46.14], [6.69, 2.75, 43.81], [1.67, 1.06, 43.81], [1.67, 1.06, 41.48], [6.69, 2.75, 41.48], [6.69, 2.75, 39.14], [1.67, 1.06, 39.14], [1.67, 1.06, 36.81], [6.69, 2.75, 36.81], [6.69, 2.75, 34.48], [1.67, 1.06, 34.48], [1.68, 1.06, 32.22], [6.64, 2.74, 32.16], [0.15, 2.73, 29.91], [1.61, 1.1, 29.97], [5.02, 4.44, 50.75], [3.34, 6.13, 50.76], [3.34, 6.13, 48.45], [5.02, 4.44, 48.44], [5.02, 4.44, 46.14], [3.34, 6.14, 46.14], [3.34, 6.14, 43.81], [5.02, 4.44, 43.81], [5.02, 4.44, 41.48], [3.34, 6.14, 41.48], [3.34, 6.14, 39.14], [5.02, 4.44, 39.14], [5.02, 4.44, 36.81], [3.34, 6.14, 36.81], [3.34, 6.14, 34.48], [5.02, 4.44, 34.48], [5.04, 4.44, 32.18], [3.39, 6.12, 32.16], [3.2, 6.1, 29.91], [5.29, 4.31, 29.6], [1.67, 4.44, 50.75], [6.69, 6.13, 50.76], [6.69, 6.13, 48.45], [1.67, 4.44, 48.44], [1.67, 4.44, 46.14], [6.69, 6.14, 46.14], [6.69, 6.14, 43.81], [1.67, 4.44, 43.81], [1.67, 4.44, 41.48], [6.69, 6.14, 41.48], [6.69, 6.14, 39.14], [1.67, 4.44, 39.14], [1.67, 4.44, 36.81], [6.69, 6.14, 36.81], [6.69, 6.14, 34.48], [1.67, 4.44, 34.48], [1.67, 4.45, 32.22], [6.62, 6.15, 32.06], [0.08, 6.2, 29.75], [1.73, 4.48, 29.97]], "relaxed_positions_A": [[2.38, 2.92, 6.84], [0.98, 6.3, 6.84], [0.08, 3.94, 7.4], [3.27, 0.56, 7.4], [4.32, 4.94, 7.61], [5.73, 1.55, 7.61], [2.39, 1.38, 9.64], [0.96, 4.75, 9.63], [6.68, 2.31, 10.13], [3.36, 5.7, 10.13], [4.3, 3.31, 10.59], [5.75, 6.68, 10.59], [2.4, 6.62, 12.4], [0.95, 3.24, 12.4], [0.0, 0.81, 12.92], [3.35, 4.19, 12.92], [4.3, 1.76, 13.43], [5.75, 5.15, 13.43], [2.4, 5.1, 15.23], [0.95, 1.72, 15.23], [0.0, 6.06, 15.74], [3.35, 2.68, 15.74], [4.3, 0.25, 16.25], [5.75, 3.63, 16.25], [2.4, 3.59, 18.05], [0.95, 0.21, 18.05], [0.0, 4.54, 18.56], [3.35, 1.16, 18.56], [4.3, 5.5, 19.07], [5.75, 2.12, 19.07], [2.4, 2.07, 20.87], [0.95, 5.46, 20.87], [0.0, 3.03, 21.38], [3.35, 6.41, 21.38], [4.3, 3.99, 21.89], [5.75, 0.6, 21.89], [2.38, 0.55, 23.7], [0.97, 3.94, 23.7], [0.01, 1.56, 24.2], [3.34, 4.94, 24.2], [4.3, 2.49, 24.65], [5.74, 5.87, 24.65], [2.38, 5.65, 26.65], [0.97, 2.26, 26.65], [6.67, 6.63, 26.88], [3.37, 3.24, 26.88], [4.44, 0.92, 27.5], [5.61, 4.31, 27.5], [5.02, 1.0, 50.71], [3.34, 2.7, 50.72], [3.34, 2.7, 48.41], [5.02, 1.0, 48.4], [5.02, 1.01, 46.1], [3.35, 2.7, 46.1], [3.35, 2.7, 43.77], [5.02, 1.01, 43.77], [5.02, 1.01, 41.44], [3.35, 2.7, 41.44], [3.35, 2.7, 39.1], [5.02, 1.01, 39.1], [5.02, 1.01, 36.77], [3.35, 2.7, 36.77], [3.35, 2.7, 34.44], [5.02, 1.01, 34.44], [5.0, 1.01, 32.13], [3.4, 2.71, 32.07], [3.27, 2.76, 29.76], [4.83, 0.92, 29.61], [1.67, 1.0, 50.71], [6.69, 2.7, 50.72], [6.69, 2.7, 48.41], [1.67, 1.0, 48.4], [1.67, 1.01, 46.1], [6.69, 2.7, 46.1], [6.69, 2.7, 43.77], [1.67, 1.01, 43.77], [1.67, 1.01, 41.44], [6.69, 2.7, 41.44], [6.69, 2.7, 39.1], [1.67, 1.01, 39.1], [1.67, 1.01, 36.77], [6.69, 2.7, 36.77], [6.69, 2.7, 34.44], [1.67, 1.01, 34.44], [1.68, 1.01, 32.18], [6.64, 2.68, 32.11], [0.12, 2.64, 29.84], [1.65, 1.01, 29.95], [5.02, 4.39, 50.71], [3.34, 6.08, 50.72], [3.34, 6.08, 48.41], [5.02, 4.39, 48.4], [5.02, 4.39, 46.1], [3.35, 6.08, 46.1], [3.35, 6.08, 43.77], [5.02, 4.39, 43.77], [5.02, 4.39, 41.44], [3.35, 6.08, 41.44], [3.35, 6.08, 39.1], [5.02, 4.39, 39.1], [5.02, 4.39, 36.77], [3.35, 6.08, 36.77], [3.35, 6.08, 34.44], [5.02, 4.39, 34.44], [5.04, 4.39, 32.13], [3.4, 6.06, 32.11], [3.22, 6.03, 29.84], [5.21, 4.3, 29.61], [1.67, 4.39, 50.71], [6.69, 6.08, 50.72], [6.69, 6.08, 48.41], [1.67, 4.39, 48.4], [1.67, 4.39, 46.1], [6.69, 6.08, 46.1], [6.69, 6.08, 43.77], [1.67, 4.39, 43.77], [1.67, 4.39, 41.44], [6.69, 6.08, 41.44], [6.69, 6.08, 39.1], [1.67, 4.39, 39.1], [1.67, 4.39, 36.77], [6.69, 6.08, 36.77], [6.69, 6.08, 34.44], [1.67, 4.39, 34.44], [1.66, 4.39, 32.18], [6.64, 6.09, 32.07], [0.08, 6.14, 29.76], [1.69, 4.4, 29.95]], "largest_force_eV_per_A": 0.027}, "notes_on_the_results": {"warnings": ["The slab of RuSb₂ carries a field, by which its levels are put 0.14 eV lower at the interface than in its middle. The values are less sure for that.", "The slab of CdO carries a field, by which its levels are put 0.40 eV lower at the interface than in its middle. The values are less sure for that.", "r²SCAN all but closes CdO's gap, so its edges are less sure.", "In r²SCAN's narrower gaps the two crystals' bands overlap, so charge that passes between them may make the offsets too small."]}, "run_times": ["structure search with the learned potential PET-MAD and D3 (128 atoms): 192 s on 16 vCPUs (AMD EPYC).", "r²SCAN+rVV10 potentials and edges of a bulk crystal in our DFT code, 2 runs (2 to 6 atoms): 5 to 6 s each on 16 vCPUs (AMD EPYC).", "HSE06 band edges of a bulk crystal in our DFT code, 2 runs (2 to 6 atoms): 5 to 38 s each on 16 vCPUs (AMD EPYC, Intel Xeon).", "r²SCAN+rVV10 relaxation of a slab in our DFT code, 3 runs (48 to 128 atoms): 250 to 709 s each on 16 vCPUs (Intel Xeon).", "r²SCAN+rVV10 single point of a slab in our DFT code, 3 runs (48 to 128 atoms): 97 to 355 s each on 16 vCPUs (Intel Xeon)."]}